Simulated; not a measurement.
{"series": "Single impacts of Ar at 15 eV on Si₀.₅Ge₀.₅(100), along the normal, aimed at a point 0.1 Å from the highest atom", "what_changes": "the surface's ending or coverage, and with it the atoms at the aim", "about": "These values are gathered from the members' own records, and the series may have further members that aren't given here. A pair of members is compared in the methods that have both. The methods disagree on it if two put it in opposite orders, each by more than any stated margin, and it's otherwise too close to tell if one is within that margin. Signs are counted likewise. A percentage is null where the mean size is within the margin. Agreement between methods doesn't show that they're right.", "quantities": [{"quantity": "the share of its energy that the projectile takes away, in %", "methods_and_checks": ["Each value is from one trajectory of a neutral atom into a slab at rest, by Born–Oppenheimer dynamics in VASP in the functional that is named. It hasn't been checked against measurements. The periodic cells are small, which can change what leaves and the damage. Such cells were tested against much larger ones with Ar, on a learned potential. Where either cell lost an atom off its top, both lost as many in about 70%. The counts of broken bonds differed by 28% of their mean. Bonds are judged by distance."], "members": [{"member": "Si₀.₅Ge₀.₅(100)-(2×1), with one Cl on each dimer atom", "note": "In r²SCAN: The Ar is reflected, and keeps 1.35 eV (9.0% of its energy). Nothing else leaves within 540 fs. No bond is left broken or new.", "r²SCAN": 9.0}, {"member": "bare Si₀.₅Ge₀.₅(100), with buckled dimers (p(2×2))", "note": "In r²SCAN: The Ar is reflected, and keeps 0.90 eV (6.0% of its energy). Nothing else leaves within 546 fs. Once relaxed, atoms of the slab that have moved by over 1 Å: 2 Ge and 2 Si (the deepest began 4.5 Å beneath the host's top). The furthest move is 4.58 Å. Bonds between its remaining atoms that are broken: 2 Ge–Si, 2 Si–Si and 2 Ge–Ge. New ones: 8 Ge–Si, 3 Ge–Ge and 1 Si–Si (2.34 to 2.88 Å). Its own record lists a doubt.", "r²SCAN": 6.0}]}, {"quantity": "the projectile's greatest depth beneath the top layer of Si and Ge atoms, in Å", "methods_and_checks": ["Each value is from one trajectory of a neutral atom into a slab at rest, by Born–Oppenheimer dynamics in VASP in the functional that is named. It hasn't been checked against measurements. That layer's height is the one above which the slab at rest has about one such atom per 30 Å²."], "members": [{"member": "Si₀.₅Ge₀.₅(100)-(2×1), with one Cl on each dimer atom", "note": "Its highest Si, which is bonded to 3 Ge and 1 Cl, lies 0.0 Å above that layer, and its highest atom of any kind 2.1 Å.", "r²SCAN": -3.42}, {"member": "bare Si₀.₅Ge₀.₅(100), with buckled dimers (p(2×2))", "note": "Its highest Ge, which is bonded to 2 Ge and 1 Si, lies 0.9 Å above that layer, and its highest atom of any kind 0.9 Å. Its own record lists a doubt."}]}, {"quantity": "the greatest kinetic energy of any of the slab's atoms, in eV", "methods_and_checks": ["Each value is from one trajectory of a neutral atom into a slab at rest, by Born–Oppenheimer dynamics in VASP in the functional that is named. It hasn't been checked against measurements."], "members": [{"member": "Si₀.₅Ge₀.₅(100)-(2×1), with one Cl on each dimer atom", "r²SCAN": 8.45}, {"member": "bare Si₀.₅Ge₀.₅(100), with buckled dimers (p(2×2))", "note": "Its own record lists a doubt.", "r²SCAN": 11.76}]}, {"quantity": "the potential energy at the step with the greatest force on the projectile, in eV", "methods_and_checks": ["Single points in VASP on structures from one r²SCAN trajectory for each member, counted from the slab at rest and the projectile far away. All the methods share those structures, and what an impact leaves is partly chance, so their agreement doesn't make a jump between members a trend. No such energy has been checked against a measurement."], "members": [{"member": "Si₀.₅Ge₀.₅(100)-(2×1), with one Cl on each dimer atom", "r²SCAN": 8.48, "r²SCAN+rVV10": 8.39, "PBEsol": 7.86, "RPBE": 8.63}, {"member": "bare Si₀.₅Ge₀.₅(100), with buckled dimers (p(2×2))", "note": "Its own record lists a doubt.", "r²SCAN": 9.41, "r²SCAN+rVV10": 9.27, "PBEsol": 8.85, "RPBE": 9.81}], "agreement": {"margin": 0.2, "all methods": {"on_each_member's_sign": {"agree": 2, "disagree": 0}, "on_each_pair's_order": {"agree": 1, "disagree": 0}}, "r²SCAN+rVV10 against r²SCAN": {"on_each_member's_sign": {"agree": 2, "disagree": 0}, "on_each_pair's_order": {"agree": 1, "disagree": 0}, "mean_difference": -0.115, "mean_absolute_difference_as_percent_of_the_mean_size": 1.3, "mean_absolute_difference_in_changes_between_members_as_percent_of_their_mean_size": 5.4}, "PBEsol against r²SCAN": {"on_each_member's_sign": {"agree": 2, "disagree": 0}, "on_each_pair's_order": {"agree": 1, "disagree": 0}, "mean_difference": -0.59, "mean_absolute_difference_as_percent_of_the_mean_size": 6.6, "mean_absolute_difference_in_changes_between_members_as_percent_of_their_mean_size": 6.5}, "RPBE against r²SCAN": {"on_each_member's_sign": {"agree": 2, "disagree": 0}, "on_each_pair's_order": {"agree": 1, "disagree": 0}, "mean_difference": 0.275, "mean_absolute_difference_as_percent_of_the_mean_size": 3.1, "mean_absolute_difference_in_changes_between_members_as_percent_of_their_mean_size": 26.9}}}]}